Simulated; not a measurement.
{"material": "P-6m2 ZrTe(10-10) on Ibam SiS₂(010)", "family": "metals on semiconductors and insulators", "design": {"substrate": "SiS2", "film": "ZrTe", "fit": 1}, "method": "One abrupt interface between two stoichiometric slabs in vacuum, at 0 K, with the film strained to the substrate. Indices are on the axes of each space group's standard setting. Each crystal was relaxed beforehand in r²SCAN+rVV10 in VASP. The learned potential PET-MAD ranked its faces and endings, and with D3 chose the arrangement, and but for magnetic metals and some other magnets set the film's thinning and inner displacements and each slab's far face, which DFT holds as they are. r²SCAN+rVV10 in our DFT code (PAW, 480 eV, dipole correction) relaxed up to 6 Å on each side of the interface, and the same atoms of each slab alone, for up to three pairs of endings. The values are those of the pair with the highest work of separation less the cost of its two cuts, which is the potential's less what the bare slabs gain in DFT. Band edges are those of the unstrained bulk crystals in HSE06, plus any spin–orbit shift from r²SCAN in VASP, lined up by the atoms' potentials in each slab's middle, and followed to the interface along any field there.", "check_against_measurements": {"summary": "The barriers were compared with published measurements on 249 pairs, whatever face was measured and with a pair's two barriers related by its measured gap, and were 0.45 eV off for electrons and 0.53 for holes (root mean square), with the largest misses on wide gaps. Their differences between two substrates under one metal beat predicting none, though for electrons only narrowly without the gaps of over 5 eV, but those between two metals on one substrate didn't: they were 0.44 eV off against 0.38, though 70% of those measured at 0.2 eV or more had the right sign. The works were compared with those of 62 pairs, mostly from liquid drops on ceramics or glass and then raised by 28% (the median by which the solid metals' calculated surface energies exceed their liquids' measured surface tensions), and were 0.76 J/m² too high on average, most of all on nitrides, SiC and diamond, and their differences were worse than predicting none (1.04 against 0.54 J/m²). The dipole is unchecked. Where two metals' barriers were calculated to differ by 0.65 eV or more, the measured difference was typically a third of that, so a ranking of metals is the calculation's, and may not hold in real contacts. The 25 electron barriers that were calculated at 0.6 eV or less, with 1.5 eV or more for holes, were 0.5 eV too low on average. About a fifth of the library was added after this comparison: most of its magnets, ordered alloys and semimetals, every crystal of over 24 atoms, and those with Pr, Nd or a noble gas. Eleven electron barriers with those metals, seven of them Cr's, were then 0.77 eV off, or 0.43 without Cr on BN, which was 2.2 eV too low. Three more were stopped unfinished.", "properties": {"electron barrier": {"bar": "missed, with an error in a change of substrate of 0.63 eV, against a bar of 0.40 and 1.31 for predicting no change", "least_change_taken_as_resolved": "0.65 eV"}, "hole barrier": {"bar": "missed, with an error in a change of substrate of 0.80 eV, against a bar of 0.40 and 1.71 for predicting no change", "least_change_taken_as_resolved": "0.8 eV"}}, "failed": {"a barrier's change between two metals on one substrate": "an error of 0.44 eV, against a bar of 0.40 and 0.38 for predicting no change", "work of separation": "an error in a change of 1.04 J/m², against a bar of 0.45 and 0.54 for predicting no change"}}, "known_limit": "Against measurements of liquid metals on crystals with a gap, this method's works of separation did worse than predicting no change. They are those of ideal, clean faces, and can be many times the measured ones, above all on diamond, SiC and nitrides. Our DFT code often warns that a k-mesh, which is shifted off Γ, lacks the crystal's symmetry. For 107 bulk crystals with that warning, the HSE06 gaps were within 0.1 eV of VASP's. Its effect on the slabs is untested.", "warnings": ["Nothing tests how far the two crystals would react in time, or whether this interface could be grown. Other faces, endings or oxygen contents can give very different values."], "substrate": {"formula": "SiS2", "space_group": "Ibam", "lattice_lengths_A": [5.58, 9.494, 5.525], "face": "(010)", "cells_in_the_ending": 1, "outer_planes_before_relaxing": "S₂, Si₂ at 1.1 Å, S₂ at 2.3 Å", "on_the_relaxed_bare_face": "each element's outermost atom lies at a depth of 0.0 Å for S and 1.2 Å for Si", "hse06_gap_eV": 3.88, "r2scan_rvv10_gap_without_spin_orbit_coupling_eV": 3.13, "spin_orbit_coupling_included": false, "bare_ionisation_energy_eV": 6.88, "bare_electron_affinity_eV": 3.01}, "film": {"formula": "ZrTe", "space_group": "P-6m2", "lattice_lengths_A": [3.785, 3.785, 3.873], "face": "(10-10)", "cells_in_the_ending": 1, "outer_planes_before_relaxing": "Te, Zr at 1.1 Å", "on_the_relaxed_bare_face": "each element's outermost atom lies at a depth of 0.0 Å for Te and 1.2 Å for Zr", "note": "The lattice lengths are the unstrained crystal's, and the bare levels the strained film's.", "bare_work_function_eV": 4.66}, "fit": "2 cells of ZrTe(10-10) on 1 of SiS₂(010), with [1-213] along [001], in 30.8 Å² and 40 atoms; the film is strained by +3.8% and +1.2% in the plane and −2.1% along its normal", "values": {"electron_barrier_eV": 1.41, "hole_barrier_eV": 2.46, "work_of_separation_J_per_m2": 0.29, "shortest_distance_across_A": 3.87, "interface_dipole_eV": 0.24}, "standard_errors": {}, "definitions": {"electron_barrier_eV": "The substrate's conduction edge less the Fermi level.", "hole_barrier_eV": "The Fermi level less the substrate's valence edge.", "work_of_separation_J_per_m2": "The energy to part the interface into two relaxed slabs, with the film still strained.", "shortest_distance_across_A": "The shortest distance between an atom of the substrate and one of the film.", "interface_dipole_eV": "How far joining raises the film's levels against the substrate's, from where a common vacuum level puts them."}, "search": ["the learned potential PET-MAD, with D3's dispersion, relaxed 32 placings, and has a work of separation of 0.25 J/m² for this one", "SiS₂ ends, before relaxing and in one cell of its face, in S₂, Si₂ at 1.1 Å, S₂ at 2.3 Å", "ZrTe ends, before relaxing and in one cell of its face, in Te, Zr at 1.1 Å"], "other_endings": [], "bonding": "shortest distance across 3.87 Å (Te–S, the film's atom first); contacts within 1.17 times their covalent radii and 0.7 Å of both atoms' shortest: none", "structure": {"cell_A": [[5.525, 0.0, 0.0], [0.0, 5.58, 0.0], [0.0, 0.0, 43.2]], "symbols": "S S Si Si S S S S Si Si S S S S Si Si S S S S Si Si S S Zr Te Zr Te Zr Te Zr Te Zr Te Zr Te Zr Te Zr Te", "substrate_atoms": 24, "positions_from_the_learned_potential_A": [[5.52, 3.94, 6.68], [2.76, 1.65, 6.67], [4.14, 2.79, 7.83], [1.38, 2.79, 7.83], [5.52, 1.63, 8.96], [2.76, 3.95, 8.97], [2.76, 1.17, 11.54], [0.0, 4.41, 11.54], [1.38, 5.58, 12.67], [4.14, 5.58, 12.67], [2.76, 4.41, 13.79], [0.0, 1.17, 13.79], [0.0, 3.96, 16.28], [2.76, 1.62, 16.28], [4.14, 2.79, 17.41], [1.38, 2.79, 17.41], [0.0, 1.62, 18.54], [2.76, 3.96, 18.54], [2.77, 1.17, 21.08], [0.01, 4.41, 21.07], [1.39, 5.58, 22.2], [4.15, 5.58, 22.2], [2.77, 4.4, 23.32], [0.01, 1.17, 23.32], [1.39, 2.79, 36.53], [1.39, 0.0, 36.08], [2.77, 4.18, 33.86], [2.77, 1.39, 32.79], [1.39, 2.79, 30.63], [1.39, 5.58, 29.58], [2.78, 4.2, 27.41], [2.76, 1.42, 26.23], [4.16, 5.58, 36.53], [4.16, 2.79, 36.08], [0.01, 1.39, 33.86], [0.01, 4.18, 32.79], [4.16, 5.58, 30.62], [4.15, 2.79, 29.57], [5.52, 1.36, 27.41], [0.02, 4.14, 26.23]], "relaxed_positions_A": [[5.52, 3.94, 6.68], [2.76, 1.65, 6.67], [4.14, 2.79, 7.83], [1.38, 2.79, 7.83], [5.52, 1.63, 8.96], [2.76, 3.95, 8.97], [2.76, 1.17, 11.54], [0.0, 4.41, 11.54], [1.38, 5.58, 12.67], [4.14, 5.58, 12.67], [2.76, 4.41, 13.79], [0.0, 1.17, 13.79], [0.0, 3.96, 16.28], [2.76, 1.62, 16.28], [4.14, 2.79, 17.41], [1.38, 2.79, 17.41], [0.0, 1.62, 18.54], [2.76, 3.96, 18.54], [2.77, 1.16, 21.1], [0.0, 4.41, 21.1], [1.38, 5.58, 22.23], [4.15, 5.58, 22.23], [2.77, 4.38, 23.34], [0.0, 1.19, 23.34], [1.39, 2.79, 36.47], [1.39, -0.0, 36.03], [2.77, 4.18, 33.8], [2.77, 1.39, 32.74], [1.39, 2.79, 30.57], [1.39, 5.58, 29.53], [2.77, 4.18, 27.37], [2.77, 1.41, 26.21], [4.15, 5.58, 36.47], [4.15, 2.79, 36.03], [0.01, 1.39, 33.8], [0.01, 4.18, 32.74], [4.15, 5.58, 30.57], [4.15, 2.79, 29.52], [5.53, 1.38, 27.37], [0.01, 4.16, 26.21]], "largest_force_eV_per_A": 0.051}, "run_times": ["structure search with the learned potential PET-MAD and D3 (40 atoms): 126 s on 16 vCPUs (AMD EPYC).", "r²SCAN+rVV10 potentials and edges of a bulk crystal in our DFT code (6 atoms): 4 s on 16 vCPUs (AMD EPYC).", "HSE06 band edges of a bulk crystal in our DFT code (6 atoms): 7 s on 16 vCPUs (AMD EPYC).", "r²SCAN+rVV10 relaxation of a slab in our DFT code, 3 runs (16 to 40 atoms): 24 to 80 s each on 16 vCPUs (AMD EPYC).", "r²SCAN+rVV10 single point of a slab in our DFT code, 3 runs (16 to 40 atoms): 19 to 30 s each on 16 vCPUs (AMD EPYC, Intel Xeon)."]}